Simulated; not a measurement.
{"property": "nucleation of a metal on a surface: a small cluster, flat against heaped", "metal": "Re", "atoms": 6, "substrate": "bare C54-TiSi₂(001)", "series": ["Re clusters on bare C54-TiSi₂(001), by the number of atoms", "Clusters of 6 atoms on bare C54-TiSi₂(001), by the metal", "Clusters of 6 Re atoms, by the substrate"], "slab": "The slab was cut from the bulk crystal, with 4 atomic layers. The lowest 2 are held at the bulk's places. Its cell has 96 atoms. This four-layer slab takes a slight (2×1) distortion, which is calculated and not a measured one. This clean face is only metastable. ", "method": "Plane-wave PAW DFT, with a dipole correction, a 3×3 k-mesh and 0.15 eV of Gaussian smearing, from which the energies are extrapolated to none. r²SCAN+rVV10 (cutoff 450 eV) chose the structures. RPBE (420 eV) and PBEsol (420 eV) relaxed those again wherever they give a value, with no wider search. All are on r²SCAN+rVV10's lattice. In the DFT code each final energy had a search for lower electronic states with collinear spins, which doesn't try every magnetic order. There is no spin–orbit, zero-point or thermal term, and no vibrations were calculated. The free atom is in each method's lowest state, which needn't be the real atom's.", "search": "The learned potentials PET-MAD-S v1.6.0 and PET-OMat-S v1.0.0 (with D3) and a third one relaxed 510 random, grown and altered starts, and any that split or came within 4.3 Å of its periodic image was dropped. r²SCAN+rVV10 at 450 eV on a 2×2 k-mesh shifted off Γ began to relax 25 of their low structures, and went on with 6, of which 3 had the full settings. A potential also chose some of the relaxations' steps, but every structure here ends on DFT's own forces (at most 0.06 eV/Å, or 0.08 in the other relaxed methods).", "definitions": "A cluster is heaped if an atom sits on top of others, or stands over 1.2 Å above one and clearly further from the slab, so an upright one counts. Any other is called flat, and can be tilted, puckered or even three-dimensional. Either may be a saddle. One under which a bond of the slab has parted counts apart, as reacted. Reactions, alloying and defects weren't searched for. But for their difference, the energies are of the lower of flat and heaped, and a positive binding is a gain.", "known_errors": "This method missed our own marks against measurements. In r²SCAN+rVV10, dimers' binding on metals had a median error of 47% (0.09 eV; always guessing the measured median gives 34%), too strong in 6 of 14, with the right sign in 10 of 11 changes over 0.1 eV. Lone atoms' binding, nearly all on metals, had a median error of 26% (0.53 eV; always guessing the measured median gives 15%), too strong in 21 of 26, with the right sign in 48 of 62 changes over 0.1 eV. Whether the flat cluster of six is the lower gave the observed wetting in 50 of 59 pairs, and wrongly said 'wets' in 9 and 'does not wet' in 0, while guessing that metals alone are wetted gets 50. No nitride, silica or passivated face was among these. A search of twice the effort from another seed, on 25 random pairs of this sort, ended over 0.1 eV lower for 8 of 129 structures and as much higher for 1 (by at most 1.2 eV, or 11% of that one's binding against free atoms). It found 6 forms that the first hadn't, and missed 3. With a denser mesh (and a metal one layer thicker) or a wider sheet, the binding per atom of 12 clusters of four against free atoms moved by at most 0.09 eV (2%). Heaped less flat moved by at most 0.11 eV (10% of its mean size), but for one case whose new search missed the lowest heap, by 2.0 eV.", "doubts": ["Some of these results are doubtful; see the notes after them."], "energies_eV": {"heaped less flat, for the whole cluster (positive if flat is lower)": {"r²SCAN+rVV10": 0.12, "RPBE": -0.3, "PBEsol": 0.09}, "binding per atom, against lone adatoms": {"r²SCAN+rVV10": 0.81, "RPBE": 0.78}, "binding of the last atom, against a lone adatom": {"r²SCAN+rVV10": 0.51, "RPBE": 0.64}, "energy per atom over the bulk metal": {"r²SCAN+rVV10": 1.54, "RPBE": 1.27, "PBEsol": 1.5}, "binding per atom, against free atoms": {"r²SCAN+rVV10": 6.42, "RPBE": 5.77, "PBEsol": 7.29}, "binding against two clusters, of 4 and 2 atoms": {"r²SCAN+rVV10": 0.42, "RPBE": 0.63, "PBEsol": 0.48}, "binding against two clusters, of 3 and 3 atoms": {"r²SCAN+rVV10": 1.97, "RPBE": 2.04, "PBEsol": 2.12}}, "agreement_on_the_sign": {"heaped less flat, for the whole cluster (positive if flat is lower)": "the methods disagree", "binding per atom, against lone adatoms": "all 2 methods agree"}, "reacted_over_the_lowest_intact_in_r²SCAN+rVV10_eV": -3.77, "structures_in_r²SCAN+rVV10": {"surface_cell_ang": [[12.55, 0.0], [-1.76, 12.49]], "flat": {"shape": "planar", "raised_atoms": 0, "distances_between_neighbours_ang": [2.38, 2.43, 2.46, 2.47, 2.47, 2.49, 2.51, 3.05, 3.12], "each_atom's_nearest_in_the_slab_ang": ["Si 2.40, Si 2.46, Ti 2.64", "Si 2.36, Si 2.51", "Si 2.44, Ti 2.71", "Si 2.40, Ti 2.53", "Si 2.44, Ti 2.53, Si 2.56", "Si 2.37, Si 2.48, Ti 2.56"], "heights_over_the_clean_slab's_highest_atom_but_H_ang": [1.84, 1.77, 2.04, 1.91, 1.85, 1.79], "largest_move_of_a_slab_atom_but_H_ang": 0.36, "bader_charge_e": -2.7, "atoms'_Hirshfeld_moments_muB": [0.0, 0.0, 0.0, -0.1, 0.5, 0.0], "moment_of_the_cell_muB": 0.8, "work_function_eV": 4.42, "binding_within_the_cluster_lifted_off_and_frozen_eV": 18.65, "binding_of_that_frozen_cluster_to_the_slab_eV": 19.88, "distance_to_its_periodic_image_ang": 7.4, "atoms_from_its_middle_ang": ["Re -0.96 2.55 -0.03", "Re 1.55 -0.20 -0.10", "Re -0.85 0.10 0.18", "Re 1.40 2.26 0.04", "Re 0.66 -2.55 -0.02", "Re -1.80 -2.16 -0.08"], "nearest_slab_atoms_ang": ["Si 1.11 -1.36 -2.10", "Si -1.62 -0.76 -1.98", "Si 2.28 3.50 -1.81", "Si -0.69 4.28 -1.68", "Si -2.52 1.79 -1.77", "Si -3.44 -3.09 -1.69", "Si 3.13 0.95 -1.67", "Ti -0.66 -3.40 -2.00", "Ti 0.26 1.28 -1.99", "Si 2.02 -3.97 -1.65", "Ti 3.75 -1.74 -1.85"]}, "heaped": {"shape": "three-dimensional", "raised_atoms": 2, "distances_between_neighbours_ang": [2.35, 2.4, 2.4, 2.4, 2.4, 2.44, 2.44, 2.82, 2.82], "each_atom's_nearest_in_the_slab_ang": ["Si 2.41, Si 2.47, Ti 2.61", "Si 2.41, Si 2.47, Ti 2.62", "Si 2.41, Si 2.47, Ti 2.61", "Si 2.41, Si 2.46, Ti 2.62", "Ti 4.01", "Ti 4.01"], "heights_over_the_clean_slab's_highest_atom_but_H_ang": [1.79, 1.78, 1.79, 1.78, 3.73, 3.73], "largest_move_of_a_slab_atom_but_H_ang": 0.31, "bader_charge_e": -1.84, "atoms'_Hirshfeld_moments_muB": [0.0, 0.0, 0.0, 0.0, 0.0, 0.0], "moment_of_the_cell_muB": 0.0, "work_function_eV": 3.93, "binding_within_the_cluster_lifted_off_and_frozen_eV": 20.9, "binding_of_that_frozen_cluster_to_the_slab_eV": 17.51, "distance_to_its_periodic_image_ang": 9.5, "atoms_from_its_middle_ang": ["Re 1.62 -0.94 -0.64", "Re 0.69 1.72 -0.66", "Re -1.62 0.94 -0.64", "Re -0.69 -1.72 -0.65", "Re -1.11 -0.38 1.30", "Re 1.11 0.38 1.30"], "nearest_slab_atoms_ang": ["Si -0.44 1.25 -2.72", "Si 0.44 -1.25 -2.72", "Si -1.43 -3.38 -2.32", "Si 1.44 3.39 -2.31", "Si -3.25 1.91 -2.23", "Si 3.27 -1.91 -2.21", "Ti -2.23 -0.74 -2.53", "Ti 2.23 0.74 -2.54", "Ti -1.28 3.81 -2.42", "Ti 1.29 -3.80 -2.42"]}, "reacted": {"shape": "three-dimensional", "distances_between_neighbours_ang": [2.37, 2.37, 2.46, 2.56, 2.58, 2.65, 2.68, 2.77, 2.79, 2.92, 3.02, 3.12], "each_atom's_nearest_in_the_slab_ang": ["Si 2.43, Ti 2.62", "Si 2.50, Ti 2.81", "Si 2.46, Si 2.50, Si 2.57, Ti 2.69, Ti 2.82", "Si 2.42, Si 2.52, Si 2.53, Si 2.57, Ti 2.66, Ti 2.75", "Si 2.45, Si 2.48, Ti 2.64, Ti 2.80", "Si 2.44, Ti 2.53, Si 2.60, Si 2.75"], "heights_over_the_clean_slab's_highest_atom_but_H_ang": [1.88, 2.25, -0.23, -0.21, 1.57, 1.26], "slab_bonds_parted": {"Si–Si": 14, "Si–Ti": 16, "Ti–Ti": 1}, "largest_move_of_a_slab_atom_but_H_ang": 3.11, "bader_charge_e": -2.27, "atoms'_Hirshfeld_moments_muB": [0.0, 0.2, 0.0, 0.0, 0.2, 0.0], "moment_of_the_cell_muB": 0.5, "work_function_eV": 4.57, "distance_to_its_periodic_image_ang": 8.5, "atoms_from_its_middle_ang": ["Re 0.68 0.80 0.80", "Re -0.67 -1.22 1.16", "Re 0.32 -0.98 -1.32", "Re -0.49 1.93 -1.30", "Re 2.17 -1.02 0.49", "Re -2.00 0.48 0.17"], "nearest_slab_atoms_ang": ["Si -2.48 3.09 -0.57", "Si 1.06 3.16 0.35", "Si -3.92 1.80 0.87", "Si 3.93 -0.78 -1.18", "Si -1.14 -1.19 -3.28", "Si 4.30 -2.27 0.58", "Si -0.36 -3.24 -0.28", "Si 1.70 -1.77 -3.24", "Si -0.01 3.37 -3.31", "Si -1.95 1.22 -3.24", "Ti -2.38 -1.73 -1.01", "Si -4.30 0.32 -1.05", "Ti 2.43 1.29 -1.09", "Ti 2.22 -3.10 -1.13", "Ti 0.77 0.75 -3.32", "Ti -0.40 4.67 -1.13"]}}, "lone_adatom": {"binding_against_the_free_atom_eV": {"r²SCAN+rVV10": 5.61, "RPBE": 4.99}, "in_r²SCAN+rVV10": {"each_atom's_nearest_in_the_slab_ang": ["Si 2.27, Si 2.27"], "heights_over_the_clean_slab's_highest_atom_but_H_ang": [1.54], "largest_move_of_a_slab_atom_but_H_ang": 0.27, "bader_charge_e": -1.63, "atoms'_Hirshfeld_moments_muB": [0.0], "moment_of_the_cell_muB": 0.0, "work_function_eV": 3.69}}, "free_atom's_unpaired_electrons": {"r²SCAN+rVV10": 5.0, "RPBE": 5.0, "PBEsol": 5.0}, "bulk_metal_cohesive_energy_eV": {"r²SCAN+rVV10": 7.96, "RPBE": 7.04, "PBEsol": 8.79}, "clean_slab_in_r²SCAN+rVV10": {"work_function_eV": 3.84}, "other_runs": "Those of the lone adatom, the clean slab and the other references are in this pair's record of two atoms, and each smaller cluster's in its own.", "notes_on_the_results": {"doubts": ["With 1, 2, 3, 4, 5 and 6 Re a reacted structure lies lower in r²SCAN+rVV10, so the intact ones that the energies use are only metastable."]}, "run_times": ["relaxations with a learned potential, and not DFT, 5 runs (102 atoms): 1 to 16 s each on one shared H100.", "search for a cluster's structures on the learned potential PET-MAD-S v1.6.0 (102 atoms): 1,054 s on 8 vCPUs (AMD EPYC).", "search for a cluster's structures on the learned potential PET-OMat-S v1.0.0 (102 atoms): 417 s on 8 vCPUs (Intel Xeon).", "r²SCAN+rVV10 points of a first look at a cluster, in the DFT code, 9 runs (102 atoms): 15 to 34 s each on one H100.", "r²SCAN+rVV10 points of a first look at a cluster (first steps chosen on PET-MAD-S v1.6.0, corrected to them), in the DFT code, 7 runs (102 atoms): 24 to 35 s each on one H100.", "r²SCAN+rVV10 points of a first look at a cluster (first steps chosen on PET-OMat-S v1.0.0, corrected to them), in the DFT code, 9 runs (102 atoms): 22 to 36 s each on one H100.", "r²SCAN+rVV10 points that relax a cluster (first steps chosen on PET-MAD-S v1.6.0, corrected to them), in the DFT code, 2 runs (102 atoms): 34 to 60 s each on one H100.", "r²SCAN+rVV10 points that relax a cluster, in the DFT code (102 atoms): 42 s on one H100.", "r²SCAN+rVV10 points that relax a cluster (first steps chosen on PET-OMat-S v1.0.0, corrected to them), in the DFT code (102 atoms): 33 s on one H100.", "r²SCAN+rVV10 points that relax a cluster, with the search for lower states, in the DFT code, 2 runs (102 atoms): 52 to 69 s each on one H100.", "r²SCAN+rVV10 points that relax a cluster, with the search for lower states (first steps chosen on PET-OMat-S v1.0.0, corrected to them), in the DFT code (102 atoms): 54 s on one H100.", "RPBE points that relax a cluster, with the search for lower states, in the DFT code (102 atoms): 48 s on one H100.", "PBEsol points that relax a cluster, with the search for lower states, in the DFT code (102 atoms): 41 s on one H100.", "r²SCAN+rVV10 single points of a cluster lifted off its slab, with the search for lower states, in the DFT code, 2 runs (6 atoms): 21 to 23 s each on one H100.", "RPBE points that relax a cluster, with the search for lower states (first steps chosen on PET-OMat-S v1.0.0, corrected to them), in the DFT code (102 atoms): 46 s on one H100.", "PBEsol points that relax a cluster, with the search for lower states (first steps chosen on PET-OMat-S v1.0.0, corrected to them), in the DFT code (102 atoms): 44 s on one H100."]}